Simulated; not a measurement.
{"film": "amorphous In–Ga oxide (In:Ga = 3:1)", "defect": "an added N₂ molecule", "series": "N₂ molecules in amorphous In–Ga oxide (In:Ga = 3:1), from site to site", "method": "Plane-wave PAW DFT in our DFT code, at the one k-point (¼, ¼, ¼) and at the film's own fixed lattice. r²SCAN found the structures, with the middle of a smooth cutoff at 330 eV in the searches and then at 540 eV. HSE06, DD-PBE0 and HISS are single points at those structures, at 510 eV. DD-PBE0 has 1/ε∞ = 0.255 of exact exchange, by the film's calculated ε∞, and HISS is a double range-separated hybrid. An even number of electrons was relaxed without spin, and then tested for a lower magnetic state in r²SCAN, but not in the hybrids. \"HSE06, relaxed\" is no single point, but has each structure converged again in HSE06. At each charge DFT relaxed starting structures about the site. Where a first round of those gave a form of the wanted sort, with an even number of electrons, a learned potential proposed more. The lowest form of that sort was taken, which needn't be the lowest in the cell. Where hops were searched, it then settled, step by step, into any lower minimum that it reaches with its charge kept, either over less than 0.2 eV or, if that minimum is no hop away, by a way no higher than its lowest hop. The film wasn't annealed about it. Only whole, neutral N₂ was searched. The first starts lay within about 3.5 Å of the chosen O, and were followed wherever they relaxed to. No dispersion correction was added, which would lower a molecule's energy in the film. Its turning and rattling are treated as harmonic vibrations, which is crude in a wide void. A formation energy counts from the free molecule at rest. The edges are from a 2×2×2 mesh through Γ. Electrons that spread over more than a quarter of the atoms are the band's, and give no value. Atoms' charges and spins, lengths and harmonic wavenumbers are r²SCAN's, the last with all but the defect's own atoms held. A free energy adds the ideal gases, those atoms' modes and an O₂'s spin states, less the chosen O's three modes for each O of the film that those atoms include or replace, and no other change in the film's vibrations or edges. To see whether the glass itself had relaxed, each of r²SCAN's forms was undone and relaxed, which can miss a gain. A form one hop away wasn't, and may include one. It's the end of a hop that was recorded, and others may end lower. In, Ga and Zn count as bonded to O, F or N within 2.65, 2.35 and 2.5 Å, and to Cl within 0.35 more. Two anions are bonded within 2.1 Å, or 2.3 with Cl. A metal's count of O leaves out an added O₂. Its bond to O is broken or made if it passes that length by 0.15 Å on both sides. Coordinates are in Å from the middle of the defect's anions, or from the O that has most of a lone hole, as are a form's distances to the chosen site and to other forms. The film's change leaves out any atom that is added or taken out, with its bonds.", "film's_making": "The film is modelled by 8 cubic, periodic and stoichiometric cells of 180 atoms, with no surface and no hydrogen of their own. A learned potential cooled each from a melt, at 10 K/ps from 1,900 to 700 K, at no pressure. r²SCAN relaxed the cells to zero pressure, though a cube keeps a shear stress of about 1 GPa, and aged them: it put a vacancy (neutral, and +2) or a proton at each O, or a hydride beside each metal atom, relaxed, undid that and relaxed again, and kept any form that was over 0.04 eV lower with no O–O or metal–metal bond. A wider search can still find lower ones. A sputtered or ALD film isn't made so, and its structure may differ.", "known_errors": "At 30 sites of ten such defects in three compositions, r²SCAN's search was repeated with up to twice the starts and other random shakes. Of their 55 forms, 51 kept their energy within 0.05 eV. The other four differed by 0.3 to 0.5 eV (20 to 35% of r²SCAN's mean gap), two each way, so a search can miss a lower form. In cells four times as large, relaxed again in r²SCAN at the lower cutoff and with no new search, 55 formation energies moved by 0.13 eV, and 39 levels by 0.12 (root mean squares; both about 9% of that gap). Those of charged added O, of two holes and of two trapped electrons moved by up to 0.5. At the same structures, 16 r²SCAN levels differed in VASP by 0.04 eV, and 47 formation energies by 0.08 (root mean squares; 3 and 6% of that gap).", "lab_check": "No energy or level of this defect in an amorphous film was compared with a measurement, so those and their trends with composition are unchecked.", "cell": {"atoms": "In54 Ga18 O108", "side_Å": 13.26, "film's_density_g/cm³": 6.51}, "site": "cell 7, site 178, an O that was chosen beside its cell's widest void", "cell's_gap_eV": {"r²SCAN": 1.27, "HSE06": 2.28, "DD-PBE0": 3.02, "HISS": 3.25, "HSE06, relaxed": 2.34}, "charges": [{"charge": "0", "starting_structures": "27", "it_is": "an N₂ molecule", "bonds": ["N–N at 1.094 Å"], "its_anions": [{"atom": "N", "its_metals_(and_how_many_O_each_has)": "In at 2.60 Å (6 O)", "Bader_charge_e": -0.06}, {"atom": "N", "its_metals_(and_how_many_O_each_has)": "In at 2.49 Å (6 O)", "Bader_charge_e": -0.07}], "from_the_chosen_site_Å": 2.29, "film's_change": {"furthest_move": "O by 0.37 Å"}, "atoms_within_3.5_Å_xyz": "N -0.39 0.36 0.11; N 0.39 -0.36 -0.11; O -0.70 -0.73 -2.28; O -1.08 -0.45 2.33; In 0.79 0.36 2.70; O 2.20 0.91 -1.57; O 2.36 -0.38 1.61; In 1.54 -1.03 -2.22; O -0.60 2.20 -1.87; O 1.17 2.31 1.50; In 2.76 1.25 0.35; In -2.52 0.80 1.54; O -3.02 -0.21 -0.61; O 0.99 -2.95 -0.71; In -2.29 1.07 -2.20; O -1.55 2.68 1.34; In -2.17 -2.05 -1.57; O -1.89 -2.79 0.45", "its_own_atoms'_wavenumbers_cm⁻¹": [2365, 318, 265, 238, 209, 160], "formation_energy_eV": {"r²SCAN": 1.72, "HSE06": 2.09, "DD-PBE0": 2.06, "HISS": 1.93, "HSE06, relaxed": 2.08}, "to_add_for_a_free_energy_eV": {"against": "1 bar of N₂", "100 °C": 0.64}}], "note_on_the_runs": "A run of rough relaxations has up to four, with the time of all and the steps of the longest.", "run_times": ["rough r²SCAN relaxations of a search, in our DFT code, 8 runs (180 to 182 atoms): 96 to 2,540 s each on 4 vCPUs (AMD EPYC, Intel Xeon).", "relaxations with a learned potential, and not DFT (182 atoms): 20 s on one shared H100.", "r²SCAN relaxation and single point, in our DFT code (182 atoms): 491 s on 8 vCPUs (Intel Xeon).", "single points in HSE06, DD-PBE0, HISS, with the search for lower states, in our DFT code (182 atoms): 79 s on one H100.", "HSE06 relaxation and single point, in our DFT code (182 atoms): 26 s on one H100.", "r²SCAN force constants by finite differences, in our DFT code, 2 runs (180 to 182 atoms): 407 to 456 s each on 8 vCPUs (AMD EPYC, Intel Xeon).", "the molecule N₂ in each method, with its modes, in our DFT code (2 atoms): 208 s on 8 vCPUs (AMD EPYC 9755).", "rough r²SCAN relaxations of a search, in our DFT code (180 atoms): 9 s on one H200.", "r²SCAN relaxation and single point, in our DFT code (180 atoms): 24 s on one H200.", "single points in HSE06, DD-PBE0, HISS, with the search for lower states, in our DFT code (180 atoms): 54 s on one H200.", "HSE06 relaxation and single point, in our DFT code (180 atoms): 24 s on one H200.", "single points in r²SCAN, HSE06, DD-PBE0, HISS, with the search for lower states, in our DFT code (180 atoms): 154 s on one H200.", "single points in HSE06, with the search for lower states, in our DFT code (180 atoms): 47 s on one H200."]}